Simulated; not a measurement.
{"formula": "FrZnCmS3", "space_group": "Cmcm", "property": "Bader charges", "method": {"name": "r²SCAN+rVV10, with Bader's analysis of the density", "program": "our DFT code", "known_error": "In our tests on over 100 crystals, our DFT code's and VASP's mean charges of an element differed by 0.01 e in the median, and by about 0.3 e at most, in perchlorates, where our DFT code's match a calculation with all the electrons."}, "notes": ["A Bader charge is not an oxidation state: in a salt it's usually smaller, and in an alloy it also counts how the atoms share the space.", "Our own script averages the atoms' charges, and gives any maximum of the density on a bond between two like atoms of a non-metal or metalloid to those atoms.", "The values leave out spin–orbit coupling.", "The remaining notes are on the crystal's structure and ground state.", "Nearly all the compounds of Cm and Fr from which the hull is built are copies of like elements' compounds, so a missing competing phase is likelier than usual.", "The gap in r²SCAN+rVV10 is typically 20 to 30% too narrow, by our tests.", "With spin–orbit coupling a gap in r²SCAN+rVV10 is usually too narrow, so it needn't be nearer the real one than the gap without.", "r²SCAN+rVV10 can choose the wrong magnetic order, or give one to a crystal that really has none."], "caution": "The crystal's structure or ground state is in some doubt; see the notes after the results.", "structure": {"cell": {"a": 4.062, "b": 15.562, "c": 10.731}, "sites": [["Fr", "4c", 0, 0.2623, 0.25], ["Zn", "4c", 0, 0.5417, 0.25], ["Cm", "4a", 0, 0, 0], ["S", "4c", 0, 0.9523, 0.25], ["S", "8f", 0, 0.3847, 0.564]], "relaxed_in": "r²SCAN+rVV10", "starting_structure": "a guess, made by putting other elements into another crystal's structure, with its cell estimated from like compounds, by learned potentials and a fit to DFT's volumes"}, "values": {"mean_charges_e": {"Fr": 0.83, "Zn": 0.86, "Cm": 1.85, "S": -1.18}, "mean_basin_volumes_Å3": {"Fr": 41.2, "Zn": 13.1, "Cm": 19.2, "S": 32.0}}, "ground_state": {"method": "r²SCAN+rVV10", "program": "our DFT code", "energy_above_hull_meV_per_atom": 0, "magnetic_order": "antiferromagnetic"}, "notes_on_the_results": {"notes": ["The remaining notes are on the crystal's structure and ground state.", "The ground state's band edges weren't searched for again with spin–orbit coupling, so its gap with that may be too wide."]}, "run_times": {"this_property": ["Our DFT code, r²SCAN+rVV10 single point with Bader charges (24 atoms, 72 k-points, spin-polarised): 1.9 min on 16 vCPUs (Intel Xeon)."]}}